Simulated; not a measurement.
{"title": "Diffusion of Ag through hexagonal VN, as an interstitial", "series": ["Ag in conducting nitrides, between the sites", "Guests in hexagonal VN, between the sites"], "method": "Plane-wave PAW DFT in our DFT code, in a neutral periodic cell of the ideal crystal, of fixed size, at 0 K, with no zero-point energy or spin–orbit coupling. The learned potential PET-OMat-S 1.0 proposed starting structures, and gives none of the values. r²SCAN relaxed them with quicker settings: a 2×2×2 k-mesh, a smearing of 0.2 eV, coarser grids, larger cores for a host's late metals, and plane waves that fade out around 390 eV. r²SCAN's energies are single points at those structures, on a 6×6×6 mesh (interpolated from a coarser one) with that cutoff at 510 eV and a search for lower electronic and magnetic states, and are extrapolated from a smearing of 0.1 eV to none. PBEsol, RPBE and optB86b-vdW gave single points on the coarse mesh, with spin only where r²SCAN has moments and with those structures stretched to each one's own lattice, and take r²SCAN's correction for the mesh. HSE06 did likewise at r²SCAN's lattice, for r²SCAN's lowest form and highest saddle alone, though a hybrid on so coarse a mesh is unreliable in a conductor.", "search": "The potential found 26 forms and tried 134 paths between them. r²SCAN then made 35 relaxations, screened the saddles that could matter by single points, and made 21 climbing-image elastic bands, from bent starts. No saddle's vibrations were calculated. The search lets the guest push out a host atom that stays near, but adds no other defect to the ideal crystal. This is diffusion through the perfect lattice, while in a real film grain boundaries are often much faster.", "definitions": "The migration barrier is the highest saddle of the lowest path found on which the guest can travel without end, over the defect's lowest form. The highest saddle over the guest's own element is the solution energy plus the barrier. The guest comes from face-centred cubic Ag. A relaxation volume is by how much the defect would swell the crystal at a fixed shape (which the bulk modulus also assumes), and directions are on the conventional cell's three axes.", "known_errors": "Interstitials' barriers in compounds haven't been checked against measurements. In tests, a final mesh 1.6 times as dense moved 9 barriers by 0.01 eV on average (0.4% of their size, and 0.03 eV at most), and 21 vacancies' formation energies by 0.03 eV on average (1.4% of their size, and 0.13 eV at most). Cells of twice the size moved 14 barriers by 0.09 eV on average (3.0% of their size, and 0.39 eV at most), and 12 vacancies' formation energies by 0.07 eV on average (2.3% of their size, and 0.29 eV at most). VASP in our DFT code's place moved 7 barriers by 0.01 eV on average (0.3% of their size, and 0.02 eV at most), and 4 vacancies' formation energies by 0.01 eV on average (0.3% of their size, and 0.02 eV at most). The search can miss a lower path or form. Of 53 routes that a test searched again, twice as hard and with other potentials, 4 ended with a saddle or a resting form over 0.1 eV lower, and 2 with one that much higher, by up to 23% of the barrier. ", "doubts": ["Some of these results are doubtful; see the notes after them."], "host": {"name": "hexagonal VN", "structure": "WC type", "space_group": "P-6m2 (187)", "r²SCAN lattice constants, Å": [2.728, 2.728, 2.633], "r²SCAN bulk modulus, GPa": 359, "supercell": "128 sites, at least 10.53 Å from their images", "formation energy, eV per atom": {"r²SCAN": -1.35, "PBEsol": -1.38, "RPBE": -0.97, "optB86b-vdW": -1.37}, "r²SCAN mean Bader charges, e": {"V": 1.49, "N": -1.49}, "r²SCAN chemical potentials, in eV from the pure elements'": {"V-rich": {"V": 0.0, "N": -2.71}, "N-rich": {"V": -2.71, "N": 0.0}}}, "values": {"migration barrier, eV": {"r²SCAN": 1.26, "PBEsol": 1.44, "RPBE": 1.31, "optB86b-vdW": 1.38, "HSE06": 1.15}, "solution energy, eV": {"r²SCAN": 15.36, "PBEsol": 15.16, "RPBE": 14.48, "optB86b-vdW": 14.88}, "highest saddle over the guest's own element, eV": {"r²SCAN": 16.62, "PBEsol": 16.6, "RPBE": 15.79, "optB86b-vdW": 16.26}, "directions": "That barrier is for travel in all three dimensions.", "with the guest never resting on a host atom's site": {"lowest such form over the lowest of all, eV": {"r²SCAN": 0.88, "PBEsol": 0.89, "RPBE": 0.87, "optB86b-vdW": 0.91}, "migration barrier from that form, eV": {"r²SCAN": 1.0, "PBEsol": 1.46, "RPBE": 1.25, "optB86b-vdW": 1.32}}, "agreement": "r²SCAN, PBEsol, RPBE and optB86b-vdW put the migration barrier from 1.26 to 1.44 eV, a spread of 14% of r²SCAN's value."}, "rates": {"about": "Each is log₁₀ of a rate in s⁻¹, as ν exp(−E/kT) with that functional's energy. ν is 3.5 THz, the frequency in a sine-shaped well of the limiting hop's r²SCAN height, length and mass. That leaves out the entropy and the number of equivalent hops, which can add two or more decades, and an error of 0.1 eV is 0.75 decades at 400 °C.", "one interstitial's passages over the highest saddle": {"100 °C": {"r²SCAN": -4.5, "PBEsol": -6.9, "RPBE": -5.1, "optB86b-vdW": -6.1}, "400 °C": {"r²SCAN": 3.1, "PBEsol": 1.8, "RPBE": 2.8, "optB86b-vdW": 2.2}, "800 °C": {"r²SCAN": 6.6, "PBEsol": 5.8, "RPBE": 6.4, "optB86b-vdW": 6.1}}}, "the lowest form, in r²SCAN": {"form": "The guest is on a site of V, 0.44 Å from its centre. An atom of V (2.2 Å from the guest) lies off the sites, 1.7 Å from an atom of N.", "guest's nearest atoms' distances, Å": {"N": [1.98, 2.15, 2.23, 2.25, 2.54], "V": [2.18, 2.45, 2.5, 2.54]}, "guest's Bader charge, e": 0.35, "guest's Bader volume, Å³": 11.8, "guest's moment, μB": 0.0, "relaxation volume, Å³": 24.6, "atoms around the guest (x y z from it, Å)": "N 1.34 -0.72 1.26; N 1.20 -0.64 -1.66; V -1.36 1.12 -1.29; N -1.79 -0.62 1.18; N -0.35 1.92 1.11; V -0.29 0.21 2.43; V 1.15 -2.20 -0.23; V 2.52 0.19 -0.24; N -1.81 -0.68 -1.64; N -0.02 1.98 -1.87; V -1.69 -2.15 -0.22; V 1.06 2.61 -0.26; V -0.23 0.13 -2.97; N -0.29 -2.92 1.09; V -3.18 0.19 -0.18; N 2.43 1.79 1.07; N -0.29 -2.92 -1.54; V -1.88 2.77 -0.09; N 2.47 1.80 -1.56; V 1.10 -2.18 2.44; V 2.48 0.22 2.43"}, "the highest saddle, in r²SCAN": {"on a hop in which": "the guest moves 1.89 Å and an atom of V moves 1.6 Å", "guest's nearest atoms' distances, Å": {"N": [1.9, 1.98, 2.25, 2.43], "V": [2.13, 2.2, 2.29, 2.4]}, "guest's Bader charge, e": 0.31, "guest's Bader volume, Å³": 10.9, "guest's moment, μB": 0.0, "relaxation volume, Å³": 25.6, "atoms around the guest (x y z from it, Å)": "N 1.05 1.29 0.92; N -0.65 -1.71 0.76; V 1.12 -1.51 -0.99; V -0.55 2.02 -0.69; N -1.91 0.96 0.71; V -2.05 -0.76 -0.65; V 0.94 -0.68 2.10; N 0.88 1.02 -2.02; N -0.55 -1.50 -2.02; V -0.46 1.77 2.05; N 2.27 -1.51 0.69; V -1.87 -0.70 2.03; N -1.86 0.93 -1.94; V 2.25 1.74 -0.61; V -0.55 -3.16 -0.61; N -0.49 3.35 0.72; V 0.88 -0.63 -3.30"}, "path": {"about": "Energies here are r²SCAN's with the quicker settings, over form A, which is the lowest with the final ones. These hops can be repeated without end, and each round advances the guest by 2.63 Å along [0 0 1] on average.", "forms": {"A": {"energy, eV": 0.0, "form": "The guest is on a site of V, 0.44 Å from its centre. An atom of V (2.2 Å from the guest) lies off the sites, 1.7 Å from an atom of N."}, "B": {"energy, eV": 0.76, "form": "The guest is on a site of V, 0.5 Å from its centre. Empty or shared site: V (3.2 Å from the guest). An atom of V (2.2 Å from the guest) lies off the sites, 1.76 Å from an atom of V. An atom of V (3.9 Å from the guest) lies off the sites, 1.76 Å from an atom of V."}, "C": {"energy, eV": 0.9, "form": "The guest lies off the sites, 1.47 Å from the nearest."}}, "hops": [{"from": "A", "to": "B", "in which": "an atom of V moves 1.21 Å", "top, eV": 0.87}, {"from": "B", "to": "A", "in which": "an atom of V moves 1.21 Å", "top, eV": 0.87}, {"from": "A", "to": "C", "in which": "the guest moves 1.89 Å and an atom of V moves 1.6 Å", "top, eV": 1.28}, {"from": "C", "to": "A", "in which": "the guest moves 1.89 Å and an atom of V moves 1.6 Å", "top, eV": 1.28}]}, "notes_on_the_results": {"doubts": ["The search stopped with hops still untried that might give a lower path."]}, "run_times": ["r²SCAN relaxation of the perfect supercell, in our DFT code (128 atoms): 50 s on 16 vCPUs (AMD EPYC).", "r²SCAN single points at the full cutoff, on the fine mesh with a search for lower electronic states, and on the coarse mesh, in our DFT code (128 atoms): 379 s on 32 vCPUs (AMD EPYC).", "single points in PBEsol, RPBE, optB86b-vdW, in our DFT code (128 atoms): 97 s on 8 vCPUs (AMD EPYC).", "relaxations of a reference crystal or molecule in each functional, in our DFT code, 8 runs (1 to 2 atoms): 8 to 26 s each on 8 vCPUs (AMD EPYC).", "a search for forms and paths with the learned potential PET-OMat-S 1.0, which only proposes structures (129 atoms): 2,668 s on 8 vCPUs (AMD EPYC).", "a stretch of the search for the lowest path, which is many r²SCAN relaxations and elastic bands, in our DFT code, 7 runs (129 atoms): 2,723 to 4,217 s each on 16 vCPUs (AMD EPYC, Intel Xeon).", "a stretch of the search for the lowest path, which is many r²SCAN relaxations and elastic bands, in our DFT code (129 atoms): 42 s on one H100.", "r²SCAN single points at the full cutoff, on the fine mesh with a search for lower electronic states, and on the coarse mesh, in our DFT code, 4 runs (129 atoms): 38 to 49 s each on one H100.", "single points in PBEsol, RPBE, optB86b-vdW, in our DFT code (129 atoms): 27 s on one H100.", "single points in HSE06, in our DFT code (129 atoms): 56 s on one H100."]}